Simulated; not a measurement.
{"material": "Ia-3 Dy₂O₃(110) on Pnna GeAsSe(001)", "family": "junctions of semiconductors and insulators", "design": {"substrate": "GeAsSe", "film": "Dy2O3", "fit": 1}, "method": "One abrupt interface between two stoichiometric slabs in vacuum, at 0 K, with the film strained to the substrate. Indices are on the axes of each space group's standard setting. Each crystal was relaxed beforehand in r²SCAN+rVV10 in VASP. The learned potential PET-MAD ranked its faces and endings, and with D3 chose the arrangement, and but for magnetic metals and some other magnets set the film's thinning and inner displacements and each slab's far face, which DFT holds as they are. r²SCAN+rVV10 in our DFT code (PAW, 480 eV, dipole correction) relaxed up to 6 Å on each side of the interface, and the same atoms of each slab alone, for up to three pairs of endings. The values are those of the pair with the highest work of separation less the cost of its two cuts, which is the potential's less what the bare slabs gain in DFT. Band edges are those of the unstrained bulk crystals in HSE06, plus any spin–orbit shift from r²SCAN in VASP, lined up by the atoms' potentials in each slab's middle, and followed to the interface along any field there.", "check_against_measurements": {"summary": "The valence offsets were compared with published measurements on 103 pairs, whatever face was measured, and the conduction offsets on 40, many of them derived from measured gaps. They were 0.91 and 0.93 eV off (root mean square). Half of the valence offsets were within 0.38 eV, but 19 missed by over 1 eV, and the worst by 3.9 eV. Sorted afterwards, those with a face that is said to be made neutral by a partly filled plane, or with a warning of a field, did no better than predicting no change, and those with a gap of over 6 eV were about 1.2 eV off. The work and the dipole are unchecked. About a fifth of the library was added after this comparison: most of its magnets, ordered alloys and semimetals, every crystal of over 24 atoms, and those with Pr, Nd or a noble gas.", "properties": {"valence offset": {"bar": "missed, with a mean error in a change of 0.92 eV, against a bar of 0.35 and 1.76 for predicting no change", "least_change_taken_as_resolved": "0.95 eV"}, "conduction offset": {"bar": "missed, with a mean error in a change of 0.70 eV, against a bar of 0.35 and 1.42 for predicting no change", "least_change_taken_as_resolved": "0.95 eV"}}}, "known_limit": "Where our DFT code holds a lanthanide's 4f shell in the core, it uses pslibrary's PAW files with an added f projector. That projector was set by agreement with VASP, so a repeat in VASP isn't wholly independent.", "warnings": ["The 4f electrons of Dy are held in the core, as for a trivalent atom, by pslibrary's PAW files with an added f projector that was set by agreement with VASP.", "Only those faces of Dy₂O₃ that have small cells were tried, so it may have one of lower energy.", "Nothing tests how far the two crystals would react in time, or whether this interface could be grown. Other faces, endings or oxygen contents can give very different values."], "substrate": {"formula": "GeAsSe", "space_group": "Pnna", "lattice_lengths_A": [5.091, 10.189, 11.843], "face": "(001)", "cells_in_the_ending": 1, "outer_planes_before_relaxing": "As₂Se₂, Ge₃ at 1.6 Å, Ge at 1.8 Å", "on_the_relaxed_bare_face": "each element's outermost atom lies at a depth of 0.0 Å for Se, 0.3 Å for As and 1.5 Å for Ge", "hse06_gap_eV": 2.28, "r2scan_rvv10_gap_without_spin_orbit_coupling_eV": 1.83, "spin_orbit_coupling_included": true, "bare_ionisation_energy_eV": 6.04, "bare_electron_affinity_eV": 3.76}, "film": {"formula": "Dy2O3", "space_group": "Ia-3", "lattice_lengths_A": [10.57, 10.57, 10.57], "face": "(110)", "cells_in_the_ending": 1, "outer_planes_before_relaxing": "Dy₃O₃, DyO₃ at 0.4 Å, DyO₃ at 1.9 Å, Dy₃O₂ at 2.2 Å", "on_the_relaxed_bare_face": "each element's outermost atom lies at a depth of 0.0 Å for O and 0.1 Å for Dy", "note": "The lattice lengths are the unstrained crystal's, and the bare levels the strained film's.", "hse06_gap_eV": 5.49, "r2scan_rvv10_gap_without_spin_orbit_coupling_eV": 4.43, "spin_orbit_coupling_included": true, "bare_ionisation_energy_eV": 5.78, "bare_electron_affinity_eV": 0.29}, "fit": "2 cells of Dy₂O₃(110) on 3 of GeAsSe(001), with [001] along [010], in 155.6 Å² and 344 atoms; the film is strained by +2.2% and −3.6% in the plane and +1.0% along its normal", "values": {"valence_offset_eV": -0.21, "conduction_offset_eV": 3.0, "work_of_separation_J_per_m2": 0.42, "shortest_distance_across_A": 2.81, "interface_dipole_eV": -0.47, "alignment": "straddling (type I), with the lower conduction edge in GeAsSe and the higher valence edge in GeAsSe"}, "standard_errors": {"work_of_separation_J_per_m2": 0.01, "valence_offset_eV": 0.06, "conduction_offset_eV": 0.06, "interface_dipole_eV": 0.04, "shortest_distance_across_A": 0.01}, "definitions": {"valence_offset_eV": "The film's valence edge less the substrate's.", "conduction_offset_eV": "The film's conduction edge less the substrate's.", "work_of_separation_J_per_m2": "The energy to part the interface into two relaxed slabs, with the film still strained.", "shortest_distance_across_A": "The shortest distance between an atom of the substrate and one of the film.", "interface_dipole_eV": "How far joining raises the film's levels against the substrate's, from where a common vacuum level puts them.", "standard_errors": "Rough allowances for tied endings, a field in a slab, charge in r²SCAN's bands or a semimetal's gap on the k-mesh. They aren't statistical, and leave out the method's own error."}, "search": ["the learned potential PET-MAD, with D3's dispersion, relaxed 32 placings of 2 pairs of endings, and has a work of separation of 0.51 J/m² for this one", "GeAsSe ends, before relaxing and in one cell of its face, in As₂Se₂, Ge₃ at 1.6 Å, Ge at 1.8 Å", "Dy₂O₃ ends, before relaxing and in one cell of its face, in Dy₃O₃, DyO₃ at 0.4 Å, DyO₃ at 1.9 Å, Dy₃O₂ at 2.2 Å", "the potential has no spin, and was given Y in place of Dy"], "other_endings": ["in the same DFT with Dy₂O₃ ending in DyO₃, Dy₃O₂ at 0.4 Å, O at 0.6 Å, Dy₃O₃ at 2.1 Å, which ranks 0.02 J/m² behind: valence offset −0.34 eV, conduction offset +2.88 eV, dipole −0.39 eV and work of separation 0.41 J/m², with a bare ionisation energy of 5.99 eV for Dy₂O₃ and O–As nearest across (its joined cell's furthest atom, of O, moved 0.33 Å)", "another pair of endings ties with the first, in this ranking or in the potential's alone, so its values could have come first"], "bonding": "shortest distance across 2.81 Å (O–As, the film's atom first); contacts within 1.17 times their covalent radii and 0.7 Å of both atoms' shortest: Dy–Se 3.2 per nm² at 3.08–3.65 Å, Dy–As 3.9 per nm² at 3.19–3.54 Å", "structure": {"cell_A": [[0.0, 10.189, 0.0], [-15.273, 0.0, 0.0], [0.0, 0.0, 56.0]], "symbols": "Se Se As As Ge Ge Ge Ge As As Se Se Se Se As As Ge Ge Ge Ge As As Se Se Se Se As As Ge Ge Ge Ge As As Se Se Se Se As As Ge Ge Ge Ge As As Se Se Se Se As As Ge Ge Ge Ge As As Se Se Se Se As As Ge Ge Ge Ge As As Se Se Se Se As As Ge Ge Ge Ge As As Se Se Se Se As As Ge Ge Ge Ge As As Se Se Se Se As As Ge Ge Ge Ge As As Se Se Se Se As As Ge Ge Ge Ge As As Se Se Se Se As As Ge Ge Ge Ge As As Se Se Se Se As As Ge Ge Ge Ge As As Se Se O Dy O O Dy Dy O O Dy O Dy O O O Dy Dy O O O Dy O Dy O O Dy Dy O O Dy O Dy O O O Dy Dy O O O Dy O Dy O O Dy Dy O O Dy O Dy O O O Dy Dy O O O Dy O Dy O O Dy Dy O O Dy O Dy O O O Dy Dy O O O Dy O Dy O O Dy Dy O O Dy O Dy O O O Dy Dy O O O Dy O Dy O O Dy Dy O O Dy O Dy O O O Dy Dy O O O Dy O Dy O O Dy Dy O O Dy O Dy O O O Dy Dy O O O Dy O Dy O O Dy Dy O O Dy O Dy O O O Dy Dy O O O Dy O Dy O O Dy Dy O O Dy O Dy O O O Dy Dy O O O Dy O Dy O O Dy Dy O O Dy O Dy O O O Dy Dy O O O Dy", "substrate_atoms": 144, "positions_from_the_learned_potential_A": [[-5.44, 1.58, 7.46], [-7.28, 8.61, 7.46], [-9.78, 5.96, 7.73], [-8.03, 4.23, 7.74], [-6.36, 10.19, 8.94], [-8.66, 7.64, 9.14], [-9.15, 2.56, 9.13], [-6.36, 5.1, 9.34], [-9.78, 9.31, 10.54], [-8.04, 0.88, 10.53], [-5.46, 3.49, 10.81], [-7.26, 6.7, 10.81], [-9.82, 6.69, 13.44], [-8.0, 3.5, 13.44], [-5.49, 0.87, 13.67], [-7.24, 9.32, 13.67], [-8.91, 5.09, 14.92], [-6.59, 2.55, 15.1], [-6.14, 7.64, 15.1], [-8.91, 0.0, 15.27], [-5.49, 4.22, 16.52], [-7.24, 5.97, 16.52], [-9.82, 8.6, 16.76], [-8.0, 1.59, 16.76], [-5.46, 1.59, 19.36], [-7.27, 8.6, 19.36], [-9.78, 5.97, 19.59], [-8.04, 4.22, 19.59], [-6.36, 0.0, 20.84], [-8.69, 7.64, 21.02], [-9.13, 2.55, 21.02], [-6.36, 5.09, 21.2], [-9.78, 9.32, 22.45], [-8.04, 0.87, 22.45], [-5.46, 3.5, 22.68], [-7.27, 6.69, 22.68], [-9.91, 6.69, 25.33], [-8.05, 3.49, 25.24], [-5.49, 0.86, 25.58], [-7.23, 9.29, 25.59], [-8.99, 5.05, 26.73], [-6.65, 2.57, 26.92], [-6.15, 7.68, 27.08], [-8.87, 10.13, 27.22], [-5.54, 4.18, 28.38], [-7.32, 5.92, 28.31], [-9.83, 8.59, 28.74], [-7.92, 1.56, 28.69], [-0.35, 1.58, 7.46], [-2.19, 8.61, 7.46], [-4.69, 5.96, 7.73], [-2.94, 4.23, 7.74], [-1.27, 10.19, 8.94], [-3.57, 7.64, 9.14], [-4.06, 2.56, 9.13], [-1.27, 5.1, 9.34], [-4.69, 9.31, 10.54], [-2.95, 0.88, 10.53], [-0.37, 3.49, 10.81], [-2.17, 6.7, 10.81], [-4.73, 6.69, 13.44], [-2.91, 3.5, 13.44], [-0.4, 0.87, 13.67], [-2.15, 9.32, 13.67], [-3.82, 5.09, 14.92], [-1.5, 2.55, 15.1], [-1.05, 7.64, 15.1], [-3.82, 0.0, 15.27], [-0.4, 4.22, 16.52], [-2.15, 5.97, 16.52], [-4.73, 8.6, 16.76], [-2.91, 1.59, 16.76], [-0.36, 1.59, 19.36], [-2.18, 8.6, 19.36], [-4.69, 5.97, 19.59], [-2.95, 4.22, 19.59], [-1.27, 0.0, 20.84], [-3.6, 7.64, 21.02], [-4.04, 2.55, 21.02], [-1.27, 5.09, 21.2], [-4.69, 9.32, 22.45], [-2.95, 0.87, 22.45], [-0.36, 3.5, 22.68], [-2.18, 6.69, 22.68], [-4.71, 6.74, 25.44], [-2.95, 3.56, 25.3], [-0.5, 0.83, 25.48], [-2.24, 9.26, 25.58], [-3.83, 5.09, 26.87], [-1.48, 2.58, 26.9], [-1.05, 7.61, 26.97], [-3.86, 10.16, 27.21], [-0.35, 4.13, 28.46], [-2.08, 5.91, 28.38], [-4.77, 8.65, 28.8], [-2.98, 1.7, 28.59], [-10.53, 1.58, 7.46], [-12.37, 8.61, 7.46], [-14.87, 5.96, 7.73], [-13.13, 4.23, 7.74], [-11.45, 10.19, 8.94], [-13.75, 7.64, 9.14], [-14.24, 2.56, 9.13], [-11.45, 5.1, 9.34], [-14.87, 9.31, 10.54], [-13.13, 0.88, 10.53], [-10.56, 3.49, 10.81], [-12.35, 6.7, 10.81], [-14.91, 6.69, 13.44], [-13.09, 3.5, 13.44], [-10.58, 0.87, 13.67], [-12.33, 9.32, 13.67], [-14.0, 5.09, 14.92], [-11.68, 2.55, 15.1], [-11.23, 7.64, 15.1], [-14.0, 0.0, 15.27], [-10.58, 4.22, 16.52], [-12.33, 5.97, 16.52], [-14.91, 8.6, 16.76], [-13.09, 1.59, 16.76], [-10.55, 1.59, 19.36], [-12.36, 8.6, 19.36], [-14.87, 5.97, 19.59], [-13.13, 4.22, 19.59], [-11.46, 0.0, 20.84], [-13.78, 7.64, 21.02], [-14.22, 2.55, 21.02], [-11.46, 5.09, 21.2], [-14.87, 9.32, 22.45], [-13.13, 0.87, 22.45], [-10.55, 3.5, 22.68], [-12.36, 6.69, 22.68], [-14.9, 6.67, 25.32], [-13.0, 3.54, 25.27], [-10.55, 0.82, 25.63], [-12.33, 9.28, 25.59], [-14.03, 5.03, 26.78], [-11.68, 2.52, 26.97], [-11.25, 7.65, 27.06], [-14.09, 10.18, 27.07], [-10.56, 4.16, 28.43], [-12.35, 5.89, 28.36], [-15.02, 8.69, 28.66], [-13.32, 1.71, 28.5], [-2.04, 4.75, 48.54], [-7.28, 3.48, 48.37], [-5.64, 4.91, 48.49], [-5.88, 9.22, 48.29], [-3.8, 3.49, 48.2], [-3.81, 8.68, 48.13], [-1.76, 7.84, 48.25], [-9.74, 7.12, 48.01], [-0.34, 3.5, 48.01], [-5.7, 2.16, 47.96], [-2.13, 6.09, 46.8], [-3.63, 10.06, 46.52], [-7.69, 4.44, 46.51], [-4.1, 7.29, 46.53], [-5.73, 5.74, 46.44], [-13.42, 5.66, 46.47], [-7.37, 7.24, 46.29], [-3.76, 4.47, 46.28], [-0.27, 4.93, 46.3], [-9.31, 6.04, 46.18], [-13.48, 7.22, 44.83], [-3.58, 8.57, 44.71], [-1.78, 7.09, 44.75], [-2.07, 2.51, 44.58], [-0.03, 3.47, 44.51], [-7.64, 3.47, 44.5], [-5.61, 9.5, 44.44], [-5.88, 4.94, 44.3], [-4.08, 3.46, 44.3], [-9.48, 4.78, 44.2], [-13.63, 6.01, 42.86], [-7.43, 7.07, 42.77], [-3.91, 7.58, 42.76], [-0.33, 4.78, 42.7], [-1.93, 6.34, 42.62], [-9.56, 6.35, 42.62], [-3.53, 4.78, 42.55], [-15.22, 7.58, 42.48], [-4.06, 1.98, 42.48], [-5.5, 6.01, 42.38], [-2.02, 9.87, 41.05], [-7.41, 8.55, 40.97], [-13.24, 4.92, 40.96], [-5.89, 4.42, 40.82], [-3.84, 8.56, 40.74], [-3.84, 3.46, 40.74], [-1.79, 2.51, 40.65], [-2.07, 7.09, 40.52], [-0.26, 8.56, 40.5], [-5.66, 7.24, 40.43], [-9.81, 6.01, 39.09], [-3.61, 4.94, 38.99], [-0.09, 4.43, 38.99], [-4.15, 2.15, 38.92], [-13.38, 5.68, 38.85], [-5.75, 5.67, 38.85], [-14.98, 7.24, 38.78], [-3.76, 9.53, 38.71], [-7.88, 4.94, 38.71], [-1.68, 6.01, 38.61], [-5.84, 7.24, 37.27], [-3.6, 3.47, 37.2], [-9.42, 7.09, 37.18], [-2.07, 7.6, 37.05], [-7.66, 3.46, 36.96], [-0.02, 3.46, 36.96], [-5.61, 4.42, 36.88], [-13.53, 4.92, 36.74], [-4.08, 8.55, 36.73], [-1.84, 4.78, 36.65], [-5.99, 6.01, 35.29], [-15.07, 7.05, 35.25], [-3.92, 2.5, 35.2], [-7.97, 4.77, 35.15], [-9.56, 6.34, 35.07], [-1.95, 6.33, 35.06], [-3.53, 9.89, 35.03], [-7.58, 7.61, 34.94], [-4.06, 7.08, 34.96], [-13.12, 6.0, 34.85], [-2.06, 4.78, 33.45], [-7.43, 3.42, 33.39], [-5.6, 4.86, 33.43], [-5.86, 9.54, 33.24], [-3.82, 3.41, 33.09], [-3.8, 8.57, 33.12], [-1.79, 7.59, 33.14], [-9.67, 7.08, 32.96], [-0.24, 3.5, 32.83], [-5.67, 2.1, 32.79], [-2.27, 5.98, 31.56], [-3.62, 10.14, 31.49], [-7.73, 4.43, 31.46], [-4.18, 7.13, 31.58], [-5.72, 5.64, 31.39], [-13.35, 5.69, 31.41], [-7.33, 7.17, 31.39], [-3.78, 4.41, 31.16], [-0.19, 5.23, 31.25], [-9.16, 5.94, 31.16], [-9.68, 9.85, 48.54], [-14.92, 8.57, 48.37], [-13.28, 10.01, 48.49], [-13.52, 4.12, 48.29], [-11.43, 8.59, 48.2], [-11.45, 3.58, 48.13], [-9.4, 2.75, 48.25], [-2.1, 2.03, 48.01], [-7.98, 8.59, 48.01], [-13.33, 7.25, 47.96], [-9.77, 1.0, 46.8], [-11.27, 4.97, 46.52], [-0.05, 9.53, 46.51], [-11.73, 2.19, 46.53], [-13.37, 0.64, 46.44], [-5.79, 0.56, 46.47], [-15.01, 2.15, 46.29], [-11.4, 9.56, 46.28], [-7.91, 10.03, 46.3], [-1.67, 0.95, 46.18], [-5.84, 2.13, 44.83], [-11.22, 3.47, 44.71], [-9.41, 2.0, 44.75], [-9.71, 7.6, 44.58], [-7.67, 8.56, 44.51], [-0.01, 8.56, 44.5], [-13.25, 4.41, 44.44], [-13.51, 10.04, 44.3], [-11.72, 8.56, 44.3], [-1.85, 9.87, 44.2], [-5.99, 0.91, 42.86], [-15.07, 1.98, 42.77], [-11.55, 2.49, 42.76], [-7.97, 9.87, 42.7], [-9.57, 1.24, 42.62], [-1.93, 1.25, 42.62], [-11.16, 9.87, 42.55], [-7.58, 2.49, 42.48], [-11.7, 7.08, 42.48], [-13.14, 0.92, 42.38], [-9.65, 4.78, 41.05], [-15.05, 3.46, 40.97], [-5.6, 10.02, 40.96], [-13.52, 9.52, 40.82], [-11.47, 3.46, 40.74], [-11.47, 8.56, 40.74], [-9.43, 7.6, 40.65], [-9.71, 2.0, 40.52], [-7.9, 3.47, 40.5], [-13.29, 2.14, 40.43], [-2.18, 0.91, 39.09], [-11.25, 10.04, 38.99], [-7.73, 9.53, 38.99], [-11.79, 7.24, 38.92], [-5.75, 0.59, 38.85], [-13.39, 0.58, 38.85], [-7.34, 2.14, 38.78], [-11.4, 4.44, 38.71], [-0.24, 10.04, 38.71], [-9.32, 0.91, 38.61], [-13.47, 2.14, 37.27], [-11.23, 8.56, 37.2], [-1.78, 2.0, 37.18], [-9.7, 2.5, 37.05], [-0.02, 8.55, 36.96], [-7.66, 8.56, 36.96], [-13.25, 9.51, 36.88], [-5.89, 10.02, 36.74], [-11.72, 3.45, 36.73], [-9.48, 9.87, 36.65], [-13.63, 0.94, 35.3], [-7.42, 1.96, 35.23], [-11.56, 7.57, 35.23], [-0.34, 9.88, 35.17], [-1.92, 1.26, 35.06], [-9.59, 1.26, 35.06], [-11.16, 4.79, 35.03], [-15.21, 2.54, 34.91], [-11.7, 2.0, 34.96], [-5.48, 0.92, 34.84], [-9.74, 9.89, 33.49], [-15.07, 8.53, 33.43], [-13.25, 9.98, 33.46], [-13.49, 4.45, 33.22], [-11.48, 8.52, 33.14], [-11.42, 3.51, 33.1], [-9.43, 2.49, 33.12], [-2.04, 1.96, 32.95], [-7.89, 8.59, 32.9], [-13.32, 7.22, 32.86], [-9.93, 0.86, 31.59], [-11.22, 5.11, 31.49], [-0.08, 9.52, 31.52], [-11.81, 2.06, 31.58], [-13.37, 0.57, 31.4], [-5.76, 0.5, 31.38], [-15.05, 2.07, 31.28], [-11.5, 9.51, 31.22], [-7.88, 0.07, 31.34], [-1.57, 0.78, 31.18]], "relaxed_positions_A": [[-5.44, 1.58, 7.46], [-7.28, 8.61, 7.46], [-9.78, 5.96, 7.73], [-8.03, 4.23, 7.74], [-6.36, 10.19, 8.94], [-8.66, 7.64, 9.14], [-9.15, 2.56, 9.13], [-6.36, 5.1, 9.34], [-9.78, 9.31, 10.54], [-8.04, 0.88, 10.53], [-5.46, 3.49, 10.81], [-7.26, 6.7, 10.81], [-9.82, 6.69, 13.44], [-8.0, 3.5, 13.44], [-5.49, 0.87, 13.67], [-7.24, 9.32, 13.67], [-8.91, 5.09, 14.92], [-6.59, 2.55, 15.1], [-6.14, 7.64, 15.1], [-8.91, 0.0, 15.27], [-5.49, 4.22, 16.52], [-7.24, 5.97, 16.52], [-9.82, 8.6, 16.76], [-8.0, 1.59, 16.76], [-5.46, 1.59, 19.36], [-7.27, 8.6, 19.36], [-9.78, 5.97, 19.59], [-8.04, 4.22, 19.59], [-6.36, 0.0, 20.84], [-8.69, 7.64, 21.02], [-9.13, 2.55, 21.02], [-6.36, 5.09, 21.2], [-9.78, 9.32, 22.45], [-8.04, 0.87, 22.45], [-5.46, 3.5, 22.68], [-7.27, 6.69, 22.68], [-9.88, 6.73, 25.32], [-8.05, 3.47, 25.22], [-5.48, 0.84, 25.58], [-7.22, 9.28, 25.61], [-8.96, 5.06, 26.7], [-6.63, 2.56, 26.9], [-6.12, 7.68, 27.1], [-8.84, 10.13, 27.25], [-5.53, 4.19, 28.37], [-7.3, 5.92, 28.31], [-9.85, 8.6, 28.76], [-7.87, 1.57, 28.68], [-0.35, 1.58, 7.46], [-2.19, 8.61, 7.46], [-4.69, 5.96, 7.73], [-2.94, 4.23, 7.74], [-1.27, 10.19, 8.94], [-3.57, 7.64, 9.14], [-4.06, 2.56, 9.13], [-1.27, 5.1, 9.34], [-4.69, 9.31, 10.54], [-2.95, 0.88, 10.53], [-0.37, 3.49, 10.81], [-2.17, 6.7, 10.81], [-4.73, 6.69, 13.44], [-2.91, 3.5, 13.44], [-0.4, 0.87, 13.67], [-2.15, 9.32, 13.67], [-3.82, 5.09, 14.92], [-1.5, 2.55, 15.1], [-1.05, 7.64, 15.1], [-3.82, 0.0, 15.27], [-0.4, 4.22, 16.52], [-2.15, 5.97, 16.52], [-4.73, 8.6, 16.76], [-2.91, 1.59, 16.76], [-0.36, 1.59, 19.36], [-2.18, 8.6, 19.36], [-4.69, 5.97, 19.59], [-2.95, 4.22, 19.59], [-1.27, 0.0, 20.84], [-3.6, 7.64, 21.02], [-4.04, 2.55, 21.02], [-1.27, 5.09, 21.2], [-4.69, 9.32, 22.45], [-2.95, 0.87, 22.45], [-0.36, 3.5, 22.68], [-2.18, 6.69, 22.68], [-4.69, 6.75, 25.42], [-2.93, 3.54, 25.29], [-0.5, 0.83, 25.52], [-2.23, 9.27, 25.6], [-3.82, 5.09, 26.83], [-1.47, 2.6, 26.94], [-1.04, 7.62, 26.98], [-3.86, 10.15, 27.25], [-0.37, 4.17, 28.54], [-2.11, 5.93, 28.4], [-4.75, 8.63, 28.84], [-2.99, 1.72, 28.6], [-10.53, 1.58, 7.46], [-12.37, 8.61, 7.46], [-14.87, 5.96, 7.73], [-13.13, 4.23, 7.74], [-11.45, 10.19, 8.94], [-13.75, 7.64, 9.14], [-14.24, 2.56, 9.13], [-11.45, 5.1, 9.34], [-14.87, 9.31, 10.54], [-13.13, 0.88, 10.53], [-10.56, 3.49, 10.81], [-12.35, 6.7, 10.81], [-14.91, 6.69, 13.44], [-13.09, 3.5, 13.44], [-10.58, 0.87, 13.67], [-12.33, 9.32, 13.67], [-14.0, 5.09, 14.92], [-11.68, 2.55, 15.1], [-11.23, 7.64, 15.1], [-14.0, 0.0, 15.27], [-10.58, 4.22, 16.52], [-12.33, 5.97, 16.52], [-14.91, 8.6, 16.76], [-13.09, 1.59, 16.76], [-10.55, 1.59, 19.36], [-12.36, 8.6, 19.36], [-14.87, 5.97, 19.59], [-13.13, 4.22, 19.59], [-11.46, 0.0, 20.84], [-13.78, 7.64, 21.02], [-14.22, 2.55, 21.02], [-11.46, 5.09, 21.2], [-14.87, 9.32, 22.45], [-13.13, 0.87, 22.45], [-10.55, 3.5, 22.68], [-12.36, 6.69, 22.68], [-14.88, 6.68, 25.33], [-13.03, 3.51, 25.29], [-10.54, 0.82, 25.65], [-12.33, 9.31, 25.62], [-14.04, 5.03, 26.8], [-11.67, 2.53, 26.98], [-11.22, 7.66, 27.05], [-14.09, 10.2, 27.12], [-10.56, 4.21, 28.41], [-12.33, 5.91, 28.36], [-15.04, 8.7, 28.68], [-13.28, 1.72, 28.55], [-2.05, 4.76, 48.51], [-7.28, 3.48, 48.33], [-5.64, 4.91, 48.46], [-5.88, 9.22, 48.25], [-3.8, 3.5, 48.17], [-3.81, 8.68, 48.1], [-1.76, 7.84, 48.21], [-9.74, 7.13, 47.98], [-0.35, 3.5, 47.98], [-5.7, 2.16, 47.92], [-2.13, 6.09, 46.77], [-3.63, 10.06, 46.49], [-7.69, 4.44, 46.48], [-4.1, 7.29, 46.5], [-5.73, 5.74, 46.41], [-13.43, 5.66, 46.44], [-7.37, 7.24, 46.26], [-3.76, 4.47, 46.24], [-0.27, 4.94, 46.26], [-9.31, 6.05, 46.14], [-13.48, 7.22, 44.79], [-3.58, 8.57, 44.68], [-1.78, 7.1, 44.72], [-2.08, 2.51, 44.55], [-0.03, 3.47, 44.47], [-7.65, 3.47, 44.46], [-5.62, 9.5, 44.4], [-5.88, 4.95, 44.27], [-4.09, 3.47, 44.26], [-9.49, 4.78, 44.16], [-13.63, 6.01, 42.83], [-7.43, 7.08, 42.73], [-3.91, 7.59, 42.73], [-0.33, 4.78, 42.66], [-1.93, 6.34, 42.59], [-9.57, 6.35, 42.59], [-3.53, 4.78, 42.52], [-15.22, 7.59, 42.45], [-4.07, 1.99, 42.45], [-5.5, 6.02, 42.35], [-2.02, 9.88, 41.01], [-7.42, 8.55, 40.93], [-13.24, 4.93, 40.92], [-5.89, 4.42, 40.79], [-3.84, 8.56, 40.7], [-3.84, 3.47, 40.7], [-1.79, 2.51, 40.62], [-2.08, 7.1, 40.48], [-0.26, 8.56, 40.47], [-5.66, 7.24, 40.39], [-9.81, 6.01, 39.05], [-3.62, 4.95, 38.96], [-0.1, 4.44, 38.96], [-4.15, 2.15, 38.89], [-13.39, 5.68, 38.81], [-5.75, 5.68, 38.82], [-14.98, 7.24, 38.74], [-3.77, 9.53, 38.68], [-7.88, 4.95, 38.67], [-1.68, 6.01, 38.58], [-5.84, 7.24, 37.24], [-3.6, 3.47, 37.16], [-9.42, 7.1, 37.15], [-2.07, 7.6, 37.01], [-7.66, 3.46, 36.93], [-0.02, 3.47, 36.93], [-5.61, 4.42, 36.85], [-13.53, 4.93, 36.71], [-4.08, 8.55, 36.7], [-1.84, 4.78, 36.62], [-6.0, 6.02, 35.28], [-15.08, 7.05, 35.21], [-3.92, 2.5, 35.16], [-7.97, 4.77, 35.1], [-9.56, 6.33, 35.06], [-1.95, 6.34, 35.05], [-3.53, 9.89, 34.99], [-7.57, 7.61, 34.89], [-4.07, 7.08, 34.91], [-13.12, 6.0, 34.84], [-2.05, 4.78, 33.41], [-7.43, 3.41, 33.38], [-5.58, 4.86, 33.41], [-5.87, 9.55, 33.21], [-3.82, 3.41, 33.08], [-3.8, 8.57, 33.11], [-1.8, 7.59, 33.11], [-9.67, 7.08, 32.95], [-0.25, 3.48, 32.82], [-5.67, 2.11, 32.78], [-2.27, 5.99, 31.58], [-3.63, 10.14, 31.44], [-7.74, 4.44, 31.45], [-4.18, 7.14, 31.54], [-5.72, 5.64, 31.4], [-13.35, 5.69, 31.42], [-7.34, 7.18, 31.36], [-3.79, 4.42, 31.12], [-0.2, 5.21, 31.14], [-9.16, 5.95, 31.17], [-9.68, 9.85, 48.51], [-14.92, 8.58, 48.33], [-13.28, 10.01, 48.46], [-13.52, 4.12, 48.25], [-11.44, 8.59, 48.17], [-11.45, 3.58, 48.1], [-9.4, 2.75, 48.21], [-2.1, 2.03, 47.98], [-7.98, 8.6, 47.98], [-13.33, 7.26, 47.92], [-9.77, 1.0, 46.77], [-11.27, 4.97, 46.49], [-0.05, 9.54, 46.48], [-11.73, 2.2, 46.5], [-13.37, 0.65, 46.41], [-5.79, 0.56, 46.44], [-15.01, 2.15, 46.26], [-11.4, 9.57, 46.24], [-7.91, 10.03, 46.26], [-1.67, 0.95, 46.14], [-5.84, 2.13, 44.79], [-11.22, 3.48, 44.68], [-9.42, 2.0, 44.72], [-9.71, 7.61, 44.55], [-7.67, 8.57, 44.47], [-0.01, 8.56, 44.46], [-13.25, 4.41, 44.4], [-13.51, 10.04, 44.27], [-11.72, 8.56, 44.26], [-1.85, 9.88, 44.16], [-6.0, 0.92, 42.83], [-15.07, 1.98, 42.73], [-11.55, 2.49, 42.73], [-7.97, 9.87, 42.66], [-9.57, 1.24, 42.59], [-1.93, 1.26, 42.59], [-11.17, 9.88, 42.52], [-7.59, 2.49, 42.45], [-11.7, 7.08, 42.45], [-13.14, 0.92, 42.35], [-9.66, 4.78, 41.01], [-15.05, 3.46, 40.93], [-5.6, 10.02, 40.92], [-13.52, 9.52, 40.79], [-11.48, 3.46, 40.7], [-11.48, 8.56, 40.7], [-9.43, 7.6, 40.62], [-9.71, 2.0, 40.48], [-7.9, 3.47, 40.47], [-13.3, 2.15, 40.39], [-2.18, 0.92, 39.05], [-11.25, 10.04, 38.96], [-7.73, 9.53, 38.96], [-11.79, 7.24, 38.89], [-5.75, 0.59, 38.81], [-13.39, 0.58, 38.82], [-7.35, 2.15, 38.74], [-11.4, 4.44, 38.68], [-0.25, 10.04, 38.67], [-9.32, 0.92, 38.58], [-13.48, 2.15, 37.24], [-11.24, 8.57, 37.16], [-1.79, 2.0, 37.15], [-9.71, 2.51, 37.01], [-0.02, 8.56, 36.93], [-7.66, 8.56, 36.93], [-13.25, 9.52, 36.85], [-5.89, 10.02, 36.71], [-11.72, 3.46, 36.7], [-9.48, 9.88, 36.62], [-13.63, 0.94, 35.29], [-7.43, 1.97, 35.19], [-11.56, 7.56, 35.19], [-0.34, 9.89, 35.13], [-1.92, 1.25, 35.05], [-9.59, 1.27, 35.06], [-11.17, 4.8, 35.0], [-15.21, 2.53, 34.86], [-11.7, 2.01, 34.91], [-5.48, 0.92, 34.83], [-9.74, 9.89, 33.46], [-15.07, 8.52, 33.43], [-13.23, 9.97, 33.45], [-13.51, 4.46, 33.19], [-11.48, 8.51, 33.14], [-11.42, 3.5, 33.1], [-9.43, 2.49, 33.1], [-2.04, 1.97, 32.92], [-7.9, 8.59, 32.89], [-13.32, 7.23, 32.84], [-9.93, 0.86, 31.61], [-11.23, 5.11, 31.47], [-0.08, 9.53, 31.51], [-11.83, 2.06, 31.56], [-13.36, 0.56, 31.42], [-5.77, 0.52, 31.39], [-15.05, 2.08, 31.23], [-11.49, 9.51, 31.19], [-7.9, 0.07, 31.28], [-1.58, 0.78, 31.17]], "largest_force_eV_per_A": 0.051}, "run_times": ["structure search with the learned potential PET-MAD and D3 (344 atoms): 1,034 s on 16 vCPUs (AMD EPYC).", "r²SCAN+rVV10 potentials and edges of a bulk crystal in our DFT code, 2 runs (24 to 40 atoms): 9 to 32 s each on 16 vCPUs (AMD EPYC, Intel Xeon).", "HSE06 band edges of a bulk crystal in our DFT code (24 atoms): 33 s on 60 vCPUs (Intel Xeon).", "HSE06 band edges of a bulk crystal in our DFT code (40 atoms): 116 s on 60 vCPUs (AMD EPYC).", "r²SCAN+rVV10 relaxation of a slab in our DFT code, 2 runs (344 atoms): 1,624 to 2,624 s each on 60 vCPUs (AMD EPYC).", "r²SCAN+rVV10 single point of a slab in our DFT code, 2 runs (344 atoms): 723 to 824 s each on 60 vCPUs (AMD EPYC, Intel Xeon).", "r²SCAN+rVV10 relaxation of a slab in our DFT code, 3 runs (144 to 200 atoms): 190 to 356 s each on 16 vCPUs (AMD EPYC).", "r²SCAN+rVV10 single point of a slab in our DFT code, 3 runs (144 to 200 atoms): 114 to 132 s each on 16 vCPUs (AMD EPYC)."]}